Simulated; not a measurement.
{"property": "binding of a point defect to a dislocation", "host": "Nb", "host_structure": "bcc", "dislocation": "1/2⟨111⟩ edge dislocation", "burgers_vector": "1/2⟨111⟩, 2.83 Å long", "line": "⟨112⟩", "glide_plane": "{110}", "defect": "interstitial Cl", "series": ["Interstitials at the 1/2⟨111⟩ edge dislocation in Nb, by defect", "Interstitial Cl at the dislocations of Nb, by dislocation", "Interstitial Cl at the 1/2⟨111⟩ edge dislocation in bcc elements, by host"], "definition": "The defect's energy in the perfect crystal less that at its best place found at the core, each over the same cell without it, so that a positive value means attraction. The defect is defined by the atoms added and removed, and may take any shape.", "cell": "A periodic cell of 414 atoms, 8.0 Å long along the line, has two straight dislocations of opposite sign. Each lies 20 Å from the nearest other, and the cell was strained to cancel its mean normal stresses across the line, which leaves shear stresses of up to 0.2 GPa. One dislocation takes the defect.", "method": "Plane-wave PAW DFT in our DFT code, at 0 K, with no vibrations or spin–orbit coupling. Every run has a cutoff of 330 eV (the middle of its fade, and below the program's default for many elements) and Gaussian smearing of 0.25 eV. PBEsol relaxed the structures, at its own lattice. The values in r²SCAN and RPBE are single points on those, scaled to each one's own volume. Each supercell's energy follows our DFT code's search for lower electronic states, magnetic ones included. The reference is a perfect supercell of 216 atoms with the same length along the line. Forces are under 0.02 eV/Å, with the atoms over 11 Å across the line from the defect held, on a 1×1×2 k-mesh that is shifted by a quarter step. Half-shifted meshes of 2×2×8 and 3×3×8 in the two cells, run from the same moments with no new search, change PBEsol's binding by +0.02 eV, which is added to each method's value. They also decide between places within 0.08 eV.", "search": "At the core the learned potential PET-MAD made 88 relaxations, from unlike hollows and other places and from random leaps. DFT relaxed 3 structures: the lowest of those. The perfect crystal was searched likewise, with 1 in DFT.", "known_errors": "This kind of calculation narrowly missed its check against measurements. r²SCAN gave 9 of 13 bindings within a factor of 1.5 (median error 18%), while H in Al, N in Fe, O in Ta and Ag in Al were 36 to 70% too weak. Differences between like cases had 13 of 16 signs right, but a median error of 53%, where 50% was allowed. That covers only the hosts Al, Fe, Ni, Cu, Ag, Ta and W. In a test with embedded-atom potentials, this cell bound a vacancy 8% more strongly in W and 2% more strongly in Fe than a cell over twice as wide. In 5 DFT repeats, a line at least half as long again changed the binding by 0.015 eV (3%) on average. In 11 random cases, a search twice as wide and from another seed changed none by over 0.03 eV (3%). On nine bindings in Al, Cu, Mo and W, eight of them in smaller cells, r²SCAN in VASP differed by 0.012 eV (2%) on average, and by at most 0.035 eV (9%). On 27 in Al, Nb and Ta it differed by 0.029 eV (4%) on average, and most for Fe, whose moments differed too: by 0.12 eV (14%) in Ta, and by 0.23 eV in Nb, where our DFT code found no binding. In 58 tests of r²SCAN, PBEsol and RPBE on small cells, these settings gave forces within 0.5% of those at 600 eV with the default cores.", "binding_energy_eV": {"PBEsol": 1.23, "r²SCAN": 1.06, "RPBE": 1.17}, "agreement": "All find attraction. They span 0.17 eV, or 15% of their mean size.", "by_place": {"about": "PBEsol's binding at each unlike place that it relaxed, on the relaxations' mesh, plus the finer meshes' change of the best place's binding. So the other rows can be 0.1 eV off.", "columns": ["x from the core's middle (Å)", "y", "the clean site's volume (% over the crystal's)", "nearest atoms", "binding (eV)"], "rows": [[0.1, 1.5, 4.8, "6 Nb at 2.36–2.60 Å", 1.23], [-0.1, 1.0, 3.8, "7 Nb at 2.34–2.83 Å", 1.03], [-1.1, 1.0, 3.8, "6 Nb at 2.33–2.59 Å", 1.03]]}, "structures_in_PBEsol": {"about": "Of the main states. Atoms are given in Å from the guest, with z along the line, and at the core y normal to {110}. The crystal's nearest neighbours are 2.83 Å apart. An interstitial's clean site is the six nearest atoms of the clean cell. A Löwdin charge depends on its basis, and suits only a comparison of the two places.", "clean_core": {"atoms_unlike_the_crystal's_by_common_neighbour_analysis_in_8.02_ang_of_line": {"other": 13}}, "at_the_core": {"ang_from_the_core's_middle": 1.5, "side": "away from the extra half-plane (stretched)", "clean_site's_Voronoi_volume_percent_over_the_crystal's": 4.8, "nearest_atoms": "6 Nb at 2.36–2.60 Å", "host_atoms_that_moved_over_0.3_bonds": 0, "Lowdin_charge_e": 0.27, "moment_added_to_the_cell_muB": 0.0, "atoms": ["Cl 0.00 0.00 0.00", "Nb 1.92 0.39 -1.32", "Nb -1.17 0.36 2.02", "Nb -2.19 0.40 -1.04", "Nb -1.14 -2.21 0.24", "Nb 0.24 2.53 0.27", "Nb 1.49 -2.12 0.28", "Nb 2.63 0.44 1.60", "Nb 0.63 -2.20 -2.41", "Nb -0.74 2.57 -2.39", "Nb -0.26 -2.19 2.95", "Nb 0.40 0.33 -3.70", "Nb -1.93 -2.06 -2.46", "Nb -2.82 2.65 0.30", "Nb 1.26 2.57 2.92", "Nb -3.67 -1.91 0.28", "Nb 2.31 -2.01 2.94"]}, "in_the_perfect_crystal": {"nearest_atoms": "6 Nb at 2.24–2.39 Å", "host_atoms_that_moved_over_0.3_bonds": 0, "Lowdin_charge_e": 0.47, "moment_added_to_the_cell_muB": 0.0, "atoms": ["Cl 0.00 0.00 0.00", "Nb 1.30 -1.58 0.91", "Nb -1.30 1.58 -0.92", "Nb 0.01 1.20 2.05", "Nb -0.01 -1.20 -2.05", "Nb -1.95 -1.20 0.69", "Nb 1.95 1.20 -0.69", "Nb -0.94 -1.19 3.33", "Nb 0.94 1.19 -3.33", "Nb 2.86 1.14 2.02", "Nb -2.86 -1.14 -2.02", "Nb -2.87 1.19 1.98", "Nb 2.87 -1.19 -1.99", "Nb 0.95 3.51 0.64", "Nb -0.95 -3.51 -0.64", "Nb 1.95 -1.21 3.47", "Nb -3.92 1.19 -0.69", "Nb -1.95 1.20 -3.47", "Nb 3.92 -1.19 0.69", "Nb 0.01 3.61 -2.08", "Nb 0.00 -3.61 2.08", "Nb -1.95 3.61 0.68", "Nb 1.96 -3.62 -0.68"]}}, "run_times": ["PBEsol relaxation of the host alone in the dipole's cell, with a search for lower electronic states, in our DFT code (414 atoms): 116 s on one H200.", "a search of a defect's sites and shapes, with the learned potential PET-MAD, 2 runs (216 to 414 atoms): 258 to 435 s each on 16 vCPUs (AMD EPYC).", "PBEsol relaxation of the defect in the dipole's cell, with a search for lower electronic states, in our DFT code, 3 runs (415 atoms): 83 to 95 s each on one H100.", "PBEsol single point of the host alone in the dipole's cell, on a finer mesh, in our DFT code (414 atoms): 38 s on one H200.", "PBEsol single point of the defect in the dipole's cell, on a finer mesh, in our DFT code (415 atoms): 36 s on one H100.", "r²SCAN single point of the defect in the dipole's cell, with a search for lower electronic states, in our DFT code (415 atoms): 125 s on one H100.", "r²SCAN single point of the host alone in the dipole's cell, with a search for lower electronic states, in our DFT code (414 atoms): 129 s on one H200.", "RPBE single point of the defect in the dipole's cell, with a search for lower electronic states, in our DFT code (415 atoms): 73 s on one H100.", "RPBE single point of the host alone in the dipole's cell, with a search for lower electronic states, in our DFT code (414 atoms): 71 s on one H200.", "PBEsol relaxation of the host alone in the perfect supercell, with a search for lower electronic states, in our DFT code (216 atoms): 700 s on 16 vCPUs (AMD EPYC).", "PBEsol relaxation of the defect in the perfect supercell, with a search for lower electronic states, in our DFT code (217 atoms): 28 s on one H100.", "PBEsol single point of the host alone in the perfect supercell, on a finer mesh, in our DFT code (216 atoms): 21 s on one H100.", "PBEsol single point of the defect in the perfect supercell, on a finer mesh, in our DFT code (217 atoms): 22 s on one H100.", "r²SCAN single point of the defect in the perfect supercell, with a search for lower electronic states, in our DFT code (217 atoms): 40 s on one H100.", "r²SCAN single point of the host alone in the perfect supercell, with a search for lower electronic states, in our DFT code (216 atoms): 1,502 s on 16 vCPUs (AMD EPYC).", "RPBE single point of the defect in the perfect supercell, with a search for lower electronic states, in our DFT code (217 atoms): 25 s on one H100.", "RPBE single point of the host alone in the perfect supercell, with a search for lower electronic states, in our DFT code (216 atoms): 779 s on 16 vCPUs (AMD EPYC)."]}